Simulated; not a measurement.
{"title": "Diffusion of Cu through Ti₃SiC₂, as an interstitial", "series": ["Cu in conducting carbides, between the sites", "Guests in Ti₃SiC₂, between the sites"], "method": "Plane-wave PAW DFT in our DFT code, in a neutral periodic cell of the ideal crystal, of fixed size, at 0 K, with no zero-point energy or spin–orbit coupling. The learned potential PET-OMat-S 1.0 proposed starting structures, and gives none of the values. r²SCAN relaxed them with quicker settings: a 2×2×2 k-mesh, a smearing of 0.2 eV, coarser grids, larger cores for a host's late metals, and plane waves that fade out around 390 eV. r²SCAN's energies are single points at those structures, on a 6×6×4 mesh (interpolated from a coarser one) with that cutoff at 450 eV and a search for lower electronic and magnetic states, and are extrapolated from a smearing of 0.1 eV to none. PBEsol, RPBE and optB86b-vdW gave single points on the coarse mesh, with spin only where r²SCAN has moments and with those structures stretched to each one's own lattice, and take r²SCAN's correction for the mesh. HSE06 did likewise at r²SCAN's lattice, for r²SCAN's lowest form and highest saddle alone, though a hybrid on so coarse a mesh is unreliable in a conductor.", "search": "The potential found 17 forms and tried 49 paths between them. r²SCAN then made 15 relaxations, screened the saddles that could matter by single points, and made 12 climbing-image elastic bands, from bent starts. No saddle's vibrations were calculated. The search lets the guest push out a host atom that stays near, but adds no other defect to the ideal crystal. This is diffusion through the perfect lattice, while in a real film grain boundaries are often much faster.", "definitions": "The migration barrier is the highest saddle of the lowest path found on which the guest can travel without end, over the defect's lowest form. The highest saddle over the guest's own element is the solution energy plus the barrier. The guest comes from face-centred cubic Cu. The host's formation energy takes its carbon from diamond. A relaxation volume is by how much the defect would swell the crystal at a fixed shape (which the bulk modulus also assumes), and directions are on the conventional cell's three axes.", "known_errors": "Interstitials' barriers in compounds haven't been checked against measurements. In tests, a final mesh 1.6 times as dense moved 9 barriers by 0.01 eV on average (0.4% of their size, and 0.03 eV at most), and 21 vacancies' formation energies by 0.03 eV on average (1.4% of their size, and 0.13 eV at most). Cells of twice the size moved 14 barriers by 0.09 eV on average (3.0% of their size, and 0.39 eV at most), and 12 vacancies' formation energies by 0.07 eV on average (2.3% of their size, and 0.29 eV at most). VASP in our DFT code's place moved 7 barriers by 0.01 eV on average (0.3% of their size, and 0.02 eV at most), and 4 vacancies' formation energies by 0.01 eV on average (0.3% of their size, and 0.02 eV at most). The search can miss a lower path or form. Of 53 routes that a test searched again, twice as hard and with other potentials, 4 ended with a saddle or a resting form over 0.1 eV lower, and 2 with one that much higher, by up to 23% of the barrier. ", "host": {"name": "Ti₃SiC₂", "structure": "layered MAX phase", "space_group": "P6_3/mmc (194)", "r²SCAN lattice constants, Å": [3.067, 3.067, 17.681], "r²SCAN bulk modulus, GPa": 193, "supercell": "192 sites, at least 12.27 Å from their images", "formation energy, eV per atom": {"r²SCAN": -0.97, "PBEsol": -0.93, "RPBE": -0.86, "optB86b-vdW": -0.93}, "r²SCAN mean Bader charges, e": {"Ti": 1.63, "Si": -1.05, "C": -1.92}}, "values": {"migration barrier, eV": {"r²SCAN": 0.38, "PBEsol": 0.44, "RPBE": 0.35, "optB86b-vdW": 0.4, "HSE06": 0.36}, "solution energy, eV": {"r²SCAN": 0.68, "PBEsol": 0.73, "RPBE": 0.78, "optB86b-vdW": 0.84}, "highest saddle over the guest's own element, eV": {"r²SCAN": 1.05, "PBEsol": 1.17, "RPBE": 1.13, "optB86b-vdW": 1.24}, "directions": "That barrier is for travel within the (0 0 1) plane or any equivalent.", "migration barrier in all three dimensions (an upper bound), eV": {"r²SCAN": 6.86, "PBEsol": 6.73, "RPBE": 6.42, "optB86b-vdW": 6.5}, "agreement": "r²SCAN, PBEsol, RPBE and optB86b-vdW put the migration barrier from 0.35 to 0.44 eV, a spread of 24% of r²SCAN's value."}, "rates": {"about": "Each is log₁₀ of a rate in s⁻¹, as ν exp(−E/kT) with that functional's energy. ν is 1.7 THz, the frequency in a sine-shaped well of the limiting hop's r²SCAN height, length and mass. That leaves out the entropy and the number of equivalent hops, which can add two or more decades, and an error of 0.1 eV is 0.75 decades at 400 °C.", "one interstitial's passages over the highest saddle": {"100 °C": {"r²SCAN": 7.1, "PBEsol": 6.3, "RPBE": 7.4, "optB86b-vdW": 6.8}, "400 °C": {"r²SCAN": 9.4, "PBEsol": 8.9, "RPBE": 9.6, "optB86b-vdW": 9.2}, "800 °C": {"r²SCAN": 10.5, "PBEsol": 10.2, "RPBE": 10.6, "optB86b-vdW": 10.3}}}, "the lowest form, in r²SCAN": {"form": "The guest lies off the sites, 1.76 Å from the nearest.", "guest's nearest atoms' distances, Å": {"Si": [2.2, 2.2, 2.2], "Ti": [2.69, 2.69, 2.7, 2.7, 2.71, 2.71]}, "guest's Bader charge, e": -1.08, "guest's Bader volume, Å³": 14.9, "guest's moment, μB": 0.0, "relaxation volume, Å³": 9.6, "atoms around the guest (x y z from it, Å)": "Si -2.06 0.78 0.00; Si 1.73 1.35 0.00; Si 0.38 -2.17 0.00; Ti -1.53 -0.89 2.03; Ti -1.52 -0.89 -2.03; Ti 0.01 1.78 2.03; Ti 0.01 1.78 -2.03; Ti 1.56 -0.88 2.03; Ti 1.56 -0.88 -2.03; C 0.02 0.00 3.15; C 0.02 0.00 -3.15"}, "the highest saddle, in r²SCAN": {"on a hop in which": "the guest moves 3.07 Å", "guest's nearest atoms' distances, Å": {"Si": [2.16, 2.45, 2.45], "Ti": [2.44, 2.44]}, "guest's Bader charge, e": -0.88, "guest's Bader volume, Å³": 15.8, "guest's moment, μB": 0.0, "relaxation volume, Å³": 9.6, "atoms around the guest (x y z from it, Å)": "Si -1.87 1.08 0.00; Ti 1.01 -0.58 -2.14; Ti 1.01 -0.58 2.14; Si 2.44 0.28 0.00; Si 0.97 -2.25 0.00; Ti -0.57 2.11 -2.02; Ti -0.57 2.11 2.02; Ti -2.11 -0.56 -2.02; Ti -2.11 -0.56 2.02; Si 1.06 3.03 0.00; Si -2.10 -2.44 0.00"}, "path": {"about": "Energies here are r²SCAN's with the quicker settings, over form A, which is the lowest with the final ones. These hops can be repeated without end, and each round advances the guest by 2.66 Å along [1 2 0] on average.", "forms": {"A": {"energy, eV": 0.0, "form": "The guest lies off the sites, 1.76 Å from the nearest."}, "B": {"energy, eV": 0.01, "form": "The guest lies off the sites, 1.76 Å from the nearest."}}, "hops": [{"from": "A", "to": "B", "in which": "an atom of Si moves 0.37 Å, an atom of Si moves 0.34 Å and an atom of Si moves 0.34 Å", "top, eV": 0.01}, {"from": "B", "to": "B", "in which": "the guest moves 3.07 Å", "top, eV": 0.37}, {"from": "B", "to": "A", "in which": "an atom of Si moves 0.37 Å, an atom of Si moves 0.34 Å and an atom of Si moves 0.34 Å", "top, eV": 0.01}]}, "run_times": ["r²SCAN relaxation of the perfect supercell, in our DFT code (192 atoms): 189 s on 16 vCPUs (AMD EPYC).", "r²SCAN single points at the full cutoff, on the fine mesh with a search for lower electronic states, and on the coarse mesh, in our DFT code, 5 runs (192 to 193 atoms): 812 to 1,684 s each on 32 vCPUs (AMD EPYC, Intel Xeon).", "single points in PBEsol, RPBE, optB86b-vdW, in our DFT code, 2 runs (192 to 193 atoms): 313 to 1,581 s each on 8 vCPUs (AMD EPYC).", "relaxations of a reference crystal or molecule in each functional, in our DFT code, 10 runs (1 to 12 atoms): 5 to 29 s each on 8 vCPUs (AMD EPYC).", "a search for forms and paths with the learned potential PET-OMat-S 1.0, which only proposes structures (193 atoms): 860 s on 8 vCPUs (AMD EPYC).", "a stretch of the search for the lowest path, which is many r²SCAN relaxations and elastic bands, in our DFT code, 6 runs (193 atoms): 2,383 to 5,744 s each on 16 vCPUs (AMD EPYC, Intel Xeon).", "single points in HSE06, in our DFT code (193 atoms): 62 s on one H200."]}